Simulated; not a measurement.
{"formula": "Fr2TbAgBr6", "space_group": "Fm-3m", "property": "effective masses", "method": {"name": "r²SCAN+rVV10 without spin–orbit coupling or phonons, as the bare bands' conductivity masses, averaged over each edge's carriers at 300 K", "program": "Our DFT code and BoltzTraP2 26.3.1", "known_error": "We have no test with 4f electrons in the core, and in our tests against HSE06 with spin–orbit coupling, r²SCAN's mean masses were 8% off for the electrons of 12 semiconductors and 13% off for the holes of nine, which were mostly too light."}, "notes": ["The distance to the next band is the least at one k-point, among the states within 0.1 eV of the edge.", "Spin–orbit coupling on its heavy atoms can change the masses markedly.", "Real 4f levels, which are left out, can lie within the gap, and then take the place of a band edge.", "Spin–orbit coupling splits a degenerate valence top, and in our tests on nine cubic crystals made the holes' density-of-states mass 1.8 times lighter.", "The remaining notes are on the crystal's structure and ground state.", "Nearly all the compounds of Fr from which the hull is built are copies of like elements' compounds, so a missing competing phase is likelier than usual.", "Tb is calculated as trivalent, with its 4f electrons held in the core, so their moment and levels are left out. Its PAW file is pslibrary's, regenerated with an added f projector that was set by agreement with VASP.", "r²SCAN+rVV10 puts Cu's and Ag's filled d levels too high, so such a compound's gap is typically 1 to 2 eV too narrow, and can close.", "The ground state's values with spin–orbit coupling are our DFT code's without it, plus the changes that VASP finds in r²SCAN, since our DFT code can't add it with our PAW files that hold 4f electrons in the core."], "values": {"electron_mass_mₑ": 0.3, "electron_density_of_states_mass_mₑ": 0.3, "effective_density_of_conduction_states_at_300_K_per_cm3": 4.1e+18, "conduction_bottom_at": "Γ", "distance_to_the_next_conduction_band_eV": 0.29, "hole_mass_mₑ": 0.82, "hole_density_of_states_mass_mₑ": 6.8, "effective_density_of_valence_states_at_300_K_per_cm3": 4.5e+20, "valence_top_at": "L", "distance_to_the_next_valence_band_eV": 0.0}, "structure": {"cell": {"a": 11.207}, "sites": [["Fr", "8c", 0.25, 0.25, 0.25], ["Ag", "4a", 0, 0, 0], ["Tb", "4b", 0.5, 0.5, 0.5], ["Br", "24e", 0.2517, 0, 0]], "relaxed_in": "r²SCAN+rVV10", "starting_structure": "a guess, made by putting other elements into another crystal's structure, with its cell estimated from like compounds, by learned potentials and a fit to DFT's volumes"}, "ground_state": {"method": "r²SCAN+rVV10", "program": "our DFT code", "energy_above_hull_meV_per_atom": 0, "magnetic_order_without_4f_moments": "none"}, "notes_on_the_results": {"notes": ["Two bands meet at the valence top, to within 5 meV."]}, "run_times": {"this_property": ["Our DFT code, r²SCAN+rVV10 single point with band energies, 2 runs (10 atoms, 3×3×3 k-mesh): 25 s (bands at 1 k-point) and 43 s (bands at 16 k-points) on 4 vCPUs (Intel Xeon).", "Our DFT code, r²SCAN+rVV10 single point with band energies, 5 runs (10 atoms, 3×3×3 k-mesh): from 15 s (bands at 96 k-points) to 54 s (bands at 320 k-points) on 16 vCPUs (Intel Xeon), summing to 2.7 min.", "BoltzTraP2, band interpolation and Boltzmann transport (10 atoms, 6 bands, 444 irreducible k-points): 10 s on 4 vCPUs (AMD EPYC).", "Together these used 48 vCPU-minutes."]}}